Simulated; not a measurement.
{"property": "how strain changes a point defect's energies", "host": "β-Ga2O3", "formula": "Ga2O3", "defect": "Si on a site of Ga", "symbol": "Si_Ga", "method": "Plane-wave PAW DFT, in a supercell of 170 sites with one k-point away from Γ, Gaussian smearing of 0.01 eV and no symmetry, at 0 K and without vibrations, dispersion or spin–orbit coupling. Each charge starts from its own lowest site, structure and spin, which a search of many sites, rebonded shapes and random moves had found in r²SCAN and HSE06, without strain and with an older build. HSE06 relaxed the atoms to 0.005 eV/Å without strain, and to 0.01 at each strain of the series. DD-r²SCAN and r²SCAN each moved the atoms again, without strain. Each method has its own lattice and elastic constants, and its cutoff's middle is 510 eV in HSE06, 570 eV in DD-r²SCAN and 570 eV in r²SCAN. DD-r²SCAN is a dielectric-dependent global hybrid on r²SCAN, whose 26.5% of exact exchange is the inverse of r²SCAN's optical permittivity. G₀W₀ gives only the slope of the host's gap, on r²SCAN's orbitals and lattice and among 4×2×2 k-points, and warned that its gap or screening isn't converged. Each relaxed cell was searched for lower electronic states. A strained one starts from the unstrained structure and magnetic order, so another form may come lower under strain. Dipoles come from the stress less the perfect supercell's, averaged over the defect's own symmetry. Charged formation energies have Kumagai and Oba's correction, with r²SCAN's static permittivity and its slope in the strain. Their dipoles take the band edge's own slope, in place of the program's estimated offset.", "known_error": "Against measurements, and as a share of their mean size, HSE06 missed the volumes of 12 dopants in Si, Ge, GaAs and diamond by 20% on average, the pressure shifts of 16 levels in Si, Ge, GaAs and InP by 19%, and the traceless dipoles of 6 defects in Si and diamond by 26%, with every clear sign right. Most of those levels' shifts are largely the band's own. No other host was checked, and so no oxide or nitride.", "definitions": "Strain and stress are positive in tension. The conventional cell's a lies along x and its b in the plane of x and y, and tensors are listed as xx, yy, zz, yz, xz and xy. The elastic dipole is minus the formation energy's slope in the strain, with the atoms' chemical potentials fixed. The relaxation volume is that energy's slope in the pressure, where 1 Å³ is 6.24 meV/GPa. It's the crystal's change of volume at a fixed number of sites. An atom's listed neighbours are only its nearest, and may leave out bonds that are over about a tenth longer. A charged defect's values depend on where its electrons go, and have the Fermi level tied to the valence band's top unless they name the conduction band. Where a strain splits either edge, dipoles and slopes take its mean, while the series takes the highest valence state and the lowest conduction one. Under biaxial strain the crystal is a film on the named plane with a free face, and under uniaxial stress a bar along the named direction with free sides, both by linear elasticity. The values hold only for the printed form and its copies under the host's symmetry. Any form on an unlike site or along an unlike bond wasn't strained, though it can lie close in energy and have slopes of the other sign.", "notes": [], "host_crystal": {"space_group": "C2/m", "a_b_c_Å": {"HSE06": [12.279, 3.042, 5.808], "DD-r²SCAN": [12.163, 3.017, 5.77], "r²SCAN": [12.256, 3.04, 5.809]}, "β_in_HSE06_degrees": 103.8, "volume_per_atom_Å3": {"HSE06": 10.53, "DD-r²SCAN": 10.28, "r²SCAN": 10.51}, "bulk_modulus_GPa": {"HSE06": 181, "DD-r²SCAN": 197, "r²SCAN": 181}, "elastic_constants_in_HSE06_GPa": {"C11": 246, "C12": 127, "C13": 135, "C15": -19, "C22": 357, "C23": 81, "C25": 14, "C33": 358, "C35": 8, "C44": 52, "C46": 18, "C55": 76, "C66": 99}, "band_gap_eV": {"HSE06": 4.19, "DD-r²SCAN": 5.74, "r²SCAN": 3.02}, "gap_under_pressure_meV_per_GPa": {"HSE06": 46.3, "DD-r²SCAN": 44.7, "r²SCAN": 45.0, "G₀W₀": 53.8}, "dipole_to_add_per_unit_charge_for_the_conduction_band_in_HSE06_eV": [8.4, 7.8, 9.0, 0.0, -0.6, 0.0]}, "states": [{"charge": 1, "net_spin_μB": 0, "structure_in_HSE06": {"point_group_within_0.1_Å": "m", "in_words": "One Si has 4 O at 1.64 to 1.66 Å, and lies on a site of Ga, which in the perfect crystal has 4 neighbours at a mean 1.84 Å.", "nearest_atoms_Å": ["Si 0.00 0.00 0.00", "O -0.41 0.00 -1.59", "O 0.89 1.36 0.27", "O -1.23 0.00 1.11", "O 0.89 -1.36 0.27"]}, "Bader_charges_and_volumes_in_HSE06": "Si +3.29 e and 2.9 Å³; the perfect host's Ga +2.01 e and 7.7 Å³; the perfect host's O -1.34 e and 12.4 Å³", "elastic_dipole_eV": {"HSE06": [-4.3, -5.6, -6.1, 0.0, 1.3, 0.0], "DD-r²SCAN": [-4.6, -5.7, -6.6, 0.0, 1.4, 0.0], "r²SCAN": [-4.6, -5.6, -6.1, 0.0, 1.1, 0.0]}, "relaxation_volume_Å3": {"HSE06": -4.5, "DD-r²SCAN": -4.4, "r²SCAN": -4.6}, "relaxation_volume_with_the_Fermi_level_at_the_conduction_band_Å3": {"HSE06": 2.9, "DD-r²SCAN": 2.8, "r²SCAN": 2.6}, "slopes_of_the_formation_energy": {"meV_per_%_of_biaxial_strain": {"(0 0 1)": {"HSE06": 60, "DD-r²SCAN": 59, "r²SCAN": 62}}, "meV_per_%_of_strain_under_uniaxial_stress": {"[1 0 0]": {"HSE06": 3, "DD-r²SCAN": 3, "r²SCAN": 5}}}}], "agreement_of_the_methods": "Each of the defect's volumes and slopes has 3 methods. Of the 3 that aren't close to zero, they agree on every sign, and their range is a median 5% of the largest size.", "series_in_HSE06": {"hydrostatic_pressure": {"volume_change_%": [-1.5, 0.0, 1.5], "pressure_GPa": [2.8, 0.0, -2.63], "band_gap_eV": [4.316, 4.19, 4.065], "charge_+1": {"change_in_formation_energy_meV": [-77, 0, 73], "the_same_at_the_conduction_band_meV": [49, 0, -52], "mean_distance_from_Si_to_its_4_nearest_O_Å": [1.646, 1.649, 1.653]}}, "biaxial_strain_on_(0 0 1)": {"strain_%": [-2.0, -1.0, 0.0, 1.0, 2.0], "stress_GPa": [-7.17, -3.62, 0.0, 3.62, 7.17], "volume_change_per_unit_strain": 1.39, "band_gap_eV": [4.386, 4.293, 4.19, 4.038, 3.861], "rise_of_the_valence_top_beyond_its_mean_slope_meV": [-2, -1, 0, 41, 98], "charge_+1": {"change_in_formation_energy_meV": [-116, -59, 0, 100, 212], "the_same_at_the_conduction_band_meV": [80, 44, 0, -53, -117], "mean_distance_from_Si_to_its_4_nearest_O_Å": [1.643, 1.646, 1.649, 1.652, 1.655]}}, "uniaxial_stress_along_[1 0 0]": {"strain_%": [-1.0, 0.0, 1.0], "stress_GPa": [-1.6, 0.0, 1.59], "volume_change_per_unit_strain": 0.39, "band_gap_eV": [4.221, 4.19, 4.157], "charge_+1": {"change_in_formation_energy_meV": [-3, 0, 3], "the_same_at_the_conduction_band_meV": [27, 0, -30], "mean_distance_from_Si_to_its_4_nearest_O_Å": [1.649, 1.649, 1.65]}}}, "run_times": ["HSE06 relaxation and search for lower states of the perfect supercell, in the DFT code (170 atoms): 29 s on one H200.", "HSE06 relaxation and search for lower states, in the DFT code (170 atoms): 28 s on one H200.", "HSE06 relaxations and searches for lower states under strain of the perfect supercell, in the DFT code, 2 runs (170 atoms): 53 to 57 s each on one H200.", "HSE06 relaxations and searches for lower states under strain of the perfect supercell, in the DFT code (170 atoms): 91 s on one H100.", "HSE06 relaxations and searches for lower states under strain, in the DFT code (170 atoms): 179 s on one H200.", "DD-r²SCAN relaxation and search for lower states of the perfect supercell, in the DFT code (170 atoms): 42 s on one H200.", "DD-r²SCAN relaxation and search for lower states, in the DFT code (170 atoms): 42 s on one H200.", "r²SCAN relaxation and search for lower states of the perfect supercell, in the DFT code (170 atoms): 139 s on 8 vCPUs (AMD EPYC).", "r²SCAN relaxation and search for lower states, in the DFT code (170 atoms): 319 s on 8 vCPUs (AMD EPYC)."]}